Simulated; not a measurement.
{"formula": "FrRb(O2)2", "space_group": "C2/m", "property": "effective masses", "method": {"name": "r²SCAN without spin–orbit coupling or phonons, as the bare bands' conductivity masses, averaged over each edge's carriers at 300 K", "program": "The DFT code and BoltzTraP2 26.3.1"}, "notes": ["A carrier's mass is the harmonic mean over directions.", "The distance to the next band is the least at one k-point, among the states within 0.1 eV of the edge.", "A density-of-states mass is that of one band with both spins which would hold as many carriers.", "The moments are held in their order, which a real crystal may have lost at 300 K. Another order, even of nearly the same energy, can halve or double a heavy mass.", "Coordinates of k are in the reciprocal axes of the conventional cell.", "The remaining notes are on the crystal's structure and ground state.", "Nearly all the compounds of Fr from which the hull is built are copies of like elements' compounds, so a missing competing phase is likelier than usual.", "Where the moments lie on non-metals, the gap in r²SCAN can be far narrower than a hybrid functional's.", "r²SCAN can choose the wrong magnetic order, or give one to a crystal that really has none."], "caution": "Some of these results are doubtful; see the notes after them.", "structure": {"cell": {"a": 8.465, "b": 4.101, "c": 8.628, "beta": 116.27}, "sites": [["Fr", "2a", 0, 0, 0], ["Rb", "2d", 0, 0.5, 0.5], ["O", "4i", 0.1913, 0, 0.772], ["O", "4i", 0.2868, 0, 0.6839]], "relaxed_in": "r²SCAN", "starting_structure": "a guess, made by putting other elements into another crystal's structure, with its cell estimated from like compounds, by learned potentials and a fit to DFT's volumes"}, "values": {"electron_mass_mₑ": 2.7, "electron_masses_by_direction_mₑ": {"at 4° from [10−1]": 1.8, "along b": 3.0, "at 5° from [101]": 4.8}, "electron_density_of_states_mass_mₑ": 2.6, "effective_density_of_conduction_states_at_300_K_per_cm3": 1.1e+20, "conduction_bottom_at": "near k = (0, 0.49, 0)", "distance_to_the_next_conduction_band_of_its_spin_eV": 0.0, "distance_to_the_conduction_bottom_of_the_other_spin_eV": 3.1, "hole_mass_mₑ": 5.7, "hole_masses_by_direction_mₑ": {"along a": 2.9, "along b": 6.8, "normal to the ab plane": 27}, "hole_density_of_states_mass_mₑ": 5.0, "effective_density_of_valence_states_at_300_K_per_cm3": 2.8e+20, "valence_top_at": "zone-boundary point k = (1, 0, −0.5)", "distance_to_the_next_valence_band_of_its_spin_eV": 0.12, "distance_to_the_valence_top_of_the_other_spin_eV": 0.56}, "ground_state": {"method": "r²SCAN", "program": "dft", "energy_above_hull_meV_per_atom": 4, "magnetic_order": "ferromagnetic", "kind_of_order_is_decided_in_this_method": false}, "notes_on_the_results": {"notes": ["The gap of these bands, 0.33 eV, is well under HSE06's, 2.07, so their edges may be other states than the real ones, or have other shapes.", "The remaining notes are on the crystal's structure and ground state.", "The magnetic order is undecided, since the lowest states are too close to rank with confidence.", "The gap depends on the order: in r²SCAN and on the same k-points, another state, with opposed spins and no net moment, has a gap that is 0.09 eV wider."], "on_the_method": {"known_error": "We have no test on magnets or on bands as narrow as its holes', whose masses depend strongly on the functional, and whose real carriers often hop as small polarons."}}, "run_times": {"this_property": ["r²SCAN single point with band energies, 6 runs (6 atoms, 400 k-points, spin-polarised): from 27 s (bands at 116 k-points) to 39 s (bands at 320 k-points) on 16 vCPUs (Intel Xeon), summing to 3.1 min.", "BoltzTraP2, band interpolation and Boltzmann transport (6 atoms, 4 bands, 435 irreducible k-points): 9 s on 4 vCPUs (AMD EPYC).", "Together these used 50 vCPU-minutes."]}}